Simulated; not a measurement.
{"subject": "Segregation of Ru to the Σ13 (320)[001] symmetric tilt boundary of Cu (fcc)", "series": ["Guests at the Σ13 (320)[001] symmetric tilt boundary of Cu (fcc), in which the guest changes", "Ru at the grain boundaries of Cu (fcc), in which the boundary changes", "Ru at the Σ13 (320)[001] symmetric tilt boundary of fcc metals, in which the host changes"], "method": "Plane-wave PAW r²SCAN, at a cutoff of 450 eV, with no spin–orbit coupling, zero-point energy or entropy. The periodic cell has 150 sites and one guest for every 0.69 nm² of the boundary, 8.4 Å from its images. Its size is fixed, and its second boundary, whose atoms are held, is 12.6 Å away. The learned potential PET-MAD proposed forms at the boundary from 23 starts. r²SCAN relaxed 7 of those forms, mostly the likeliest to be lowest. The perfect crystal, in a cell of 108 sites, was searched likewise. The starts had the guest both on sites and in holes, and an atom that it replaces goes to the perfect crystal. A guest beside a vacancy wasn't tried, and a large one may lie lower there. Relaxations ran to 0.015 eV/Å, looser than the program's default, on 6 k-points with a Gaussian smearing of 0.25 eV. Each energy is a single point on 35 k-points, at a smearing of 0.15 eV, with a search for lower electronic states, extrapolated to no smearing. In those the program solves a few k-points and interpolates to the rest, which isn't its default, and the search's trials take a coarser mesh. The other cells' meshes are about as dense. The other methods are such single points on r²SCAN's lowest structures, scaled to their own volume of Cu: PBEsol (360 eV, lengths × 0.9964) and RPBE (360 eV, lengths × 1.0269). Neighbours are an element's atoms up to 1.25 times as far as its nearest. A segregation energy is a form's energy less that of the guest's lowest form in the perfect crystal, so a negative one means that the boundary binds it. Whether the guest would dissolve or precipitate isn't tested.", "known_errors": "In our tests on 14 cases in metals, twice the area moved the lowest segregation energy by 0.04 eV on average (6% of the mean size, and at most 0.20 eV), and the change in the work of separation by 0.05 eV on average (5% of the mean size, and at most 0.39 eV). Harder searches on other potentials found a form over 0.05 eV lower, in the bulk or at the boundary, in none of 40 random cases, and on the faces in 1 of 40.", "lab_check": "This sort missed its lab check, of segregation energies in metals. Differences between guests' enthalpies in one metal were off by 0.43 eV, or 139% of their measured size. The median of three of our higher-energy boundaries stood for a polycrystal. Ours is the lowest site's energy at 0 K, while a measurement is made hot, and averages over many sites.", "clean_boundary": {"method": "r²SCAN", "crystal": "fcc", "sigma": 13, "disorientation_deg": 22.62, "energy_J_m2": 0.842, "excess_volume_A": 0.23, "work_of_separation_J_m2": 3.01, "roomiest_hole_radius_A": 1.97, "roomiest_hole_radius_in_the_bulk_A": 1.79, "repeat_in_coincidence_cells": 1, "found_by": "A search of 3,648 trials on interatomic potentials, ranked by the learned PET-MAD, varied the grains' slide, the boundary's number of atoms and its repeat, at the crystal's composition. r²SCAN relaxed the lowest candidates, and this is the lowest of those that ended soundly, or the simplest that ties with it. Another form lies within 3% of its energy."}, "in_the_perfect_crystal": [{"form": "in place of Cu", "r²SCAN": {"site_without_the_guest": {"neighbours": "12 Cu at a mean 2.53 Å", "Voronoi_volume_A3": 11.4}, "guest_to_neighbours_A": {"Cu": [2.55, 2.55, 2.56, 2.56, 2.56, 2.56, 2.56, 2.56, 2.56, 2.56, 2.56, 2.56]}, "guest_Voronoi_volume_A3": 11.8, "largest_move_of_the_host_A": 0.03, "guest_Bader_charge_e": -0.25, "guest_Hirshfeld_moment_muB": 0.0}, "PBEsol": {"guest_Hirshfeld_moment_muB": 0.0}, "RPBE": {"guest_Hirshfeld_moment_muB": 0.0}}], "at_the_boundary": [{"form": "in place of Cu, on the plane (the roomiest site)", "such_places_per_nm2": 4.34, "r²SCAN": {"site_without_the_guest": {"neighbours": "13 Cu at a mean 2.68 Å", "Voronoi_volume_A3": 13.4}, "guest_to_neighbours_A": {"Cu": [2.66, 2.66, 2.66, 2.66, 2.67, 2.68, 2.68, 2.68, 2.68, 2.68, 2.69, 2.76, 2.76]}, "guest_Voronoi_volume_A3": 13.6, "largest_move_of_the_host_A": 0.03, "guest_Bader_charge_e": -0.15, "guest_Hirshfeld_moment_muB": 0.8, "segregation_energy_eV": -0.17}, "PBEsol": {"guest_Hirshfeld_moment_muB": 0.0}, "RPBE": {"guest_Hirshfeld_moment_muB": 0.0}}, {"form": "in place of Cu, 2.7 Å from the plane", "such_places_per_nm2": 8.68, "r²SCAN": {"site_without_the_guest": {"neighbours": "12 Cu at a mean 2.55 Å", "Voronoi_volume_A3": 11.8}, "guest_to_neighbours_A": {"Cu": [2.53, 2.53, 2.54, 2.54, 2.54, 2.56, 2.6, 2.6, 2.62, 2.62, 2.64, 2.71]}, "guest_Voronoi_volume_A3": 12.2, "largest_move_of_the_host_A": 0.09, "guest_Bader_charge_e": -0.23, "guest_Hirshfeld_moment_muB": 0.0, "segregation_energy_eV": -0.04}}, {"form": "in place of Cu, 1.3 Å from the plane", "such_places_per_nm2": 8.68, "r²SCAN": {"site_without_the_guest": {"neighbours": "12 Cu at a mean 2.56 Å", "Voronoi_volume_A3": 11.8}, "guest_to_neighbours_A": {"Cu": [2.51, 2.53, 2.53, 2.55, 2.55, 2.57, 2.58, 2.61, 2.61, 2.62, 2.65, 2.65]}, "guest_Voronoi_volume_A3": 12.1, "largest_move_of_the_host_A": 0.05, "guest_Bader_charge_e": -0.25, "guest_Hirshfeld_moment_muB": 0.0, "segregation_energy_eV": 0.0}}, {"form": "in place of Cu, 1.7 Å from the plane", "such_places_per_nm2": 8.68, "r²SCAN": {"site_without_the_guest": {"neighbours": "11 Cu at a mean 2.56 Å", "Voronoi_volume_A3": 12.5}, "guest_to_neighbours_A": {"Cu": [2.45, 2.45, 2.51, 2.57, 2.57, 2.61, 2.64, 2.65, 2.65, 2.68, 2.68]}, "guest_Voronoi_volume_A3": 12.9, "largest_move_of_the_host_A": 0.1, "guest_Bader_charge_e": -0.2, "guest_Hirshfeld_moment_muB": 0.0, "segregation_energy_eV": 0.0}}, {"form": "in place of Cu, 3.4 Å from the plane", "such_places_per_nm2": 8.68, "r²SCAN": {"site_without_the_guest": {"neighbours": "12 Cu at a mean 2.52 Å", "Voronoi_volume_A3": 11.3}, "guest_to_neighbours_A": {"Cu": [2.42, 2.51, 2.51, 2.53, 2.54, 2.54, 2.56, 2.57, 2.57, 2.59, 2.64, 2.64]}, "guest_Voronoi_volume_A3": 11.7, "largest_move_of_the_host_A": 0.09, "guest_Bader_charge_e": -0.24, "guest_Hirshfeld_moment_muB": 0.0, "segregation_energy_eV": 0.04}}, {"form": "on a site of Cu, whose atom it has pushed into a hole, 1.3 Å from the plane", "such_places_per_nm2": 8.68, "r²SCAN": {"site_without_the_guest": {"neighbours": "12 Cu at a mean 2.56 Å", "Voronoi_volume_A3": 11.8}, "guest_to_neighbours_A": {"Cu": [2.55, 2.57, 2.58, 2.58, 2.59, 2.59, 2.61, 2.64, 2.67, 2.67, 2.74, 2.75, 2.75]}, "guest_Voronoi_volume_A3": 12.6, "largest_move_of_the_host_but_for_the_pushed_atom_A": 0.54, "guest_Bader_charge_e": -0.22, "guest_Hirshfeld_moment_muB": 0.0, "segregation_energy_eV": 0.18}}, {"form": "in place of Cu, 1.1 Å from the plane (the tightest site)", "such_places_per_nm2": 8.68, "r²SCAN": {"site_without_the_guest": {"neighbours": "10 Cu at a mean 2.46 Å", "Voronoi_volume_A3": 11.3}, "guest_to_neighbours_A": {"Cu": [2.32, 2.46, 2.46, 2.46, 2.51, 2.51, 2.58, 2.58, 2.58, 2.62]}, "guest_Voronoi_volume_A3": 12.2, "largest_move_of_the_host_A": 0.16, "guest_Bader_charge_e": -0.25, "guest_Hirshfeld_moment_muB": 0.0, "segregation_energy_eV": 0.4}}], "lowest_form": {"segregation_energy_eV": {"r²SCAN": -0.17, "PBEsol": -0.16, "RPBE": -0.04}, "agreement": "In r²SCAN and PBEsol the boundary binds the guest. In RPBE the value is within 0.05 eV of zero. They span 0.13 eV, or 76% of the largest."}, "cohesion": {"method": "The cell is parted at the weakest cut that was found for the clean boundary (others may be as weak) by 13 Å of vacuum, with a dipole correction, and relaxed. The change in the work of separation is the guest's energy on the faces less that in its lowest form at the boundary (Rice and Wang's measure), so a positive one strengthens it and a negative one embrittles it. This is ideal brittle parting, with no plasticity, and it matters only as far as the guest gathers there. r²SCAN relaxed 5 of the potential's forms on the faces.", "lab_check": "This sort passed its lab check, of the sign of a guest's effect on cohesion in metals. Most of those measurements are loose, and the size of the change is unchecked.", "with_the_guest_in_its_lowest_form_on_or_just_under_either_face": {"form": "in place of Cu, 2.3 Å beneath the outermost plane of a face", "r²SCAN": {"site_without_the_guest": {"neighbours": "12 Cu at a mean 2.52 Å", "Voronoi_volume_A3": 11.3}, "guest_to_neighbours_A": {"Cu": [2.43, 2.53, 2.54, 2.54, 2.56, 2.56, 2.57, 2.57, 2.57, 2.57, 2.57, 2.59]}, "guest_Voronoi_volume_A3": 11.7, "largest_move_of_the_host_A": 0.08, "guest_Bader_charge_e": -0.22, "guest_Hirshfeld_moment_muB": 0.0, "change_in_work_function_eV": -0.12, "segregation_energy_eV": -0.09}, "PBEsol": {"guest_Hirshfeld_moment_muB": 0.0}, "RPBE": {"guest_Hirshfeld_moment_muB": 0.0}, "change_in_work_of_separation_eV_per_guest": {"r²SCAN": 0.07, "PBEsol": 0.08, "RPBE": -0.04}, "at_this_coverage": {"r²SCAN": {"J_m2": 0.02, "percent_of_the_clean_work": 0.5}}, "agreement": "In r²SCAN and PBEsol it raises the work of separation of the boundary. In RPBE the value is within 0.05 eV of zero. They span 0.12 eV, or 150% of the largest."}, "with_the_guest_left_where_that_cut_finds_it": {"form": "in place of Cu, 0.3 Å beneath the outermost plane of a face, though open to the vacuum", "r²SCAN": {"site_without_the_guest": {"neighbours": "7 Cu at a mean 2.48 Å"}, "guest_to_neighbours_A": {"Cu": [2.52, 2.52, 2.53, 2.54, 2.54, 2.54, 2.58]}, "largest_move_of_the_host_A": 0.04, "guest_Bader_charge_e": -0.07, "guest_Hirshfeld_moment_muB": 1.84, "change_in_work_function_eV": -0.03, "segregation_energy_eV": 0.71}, "PBEsol": {"guest_Hirshfeld_moment_muB": 0.96}, "RPBE": {"guest_Hirshfeld_moment_muB": 1.51}, "change_in_work_of_separation_eV_per_guest": {"r²SCAN": 0.88, "PBEsol": 1.1, "RPBE": 0.92}, "at_this_coverage": {"r²SCAN": {"J_m2": 0.2, "percent_of_the_clean_work": 6.8}}, "agreement": "The methods agree on the sign. In r²SCAN, PBEsol and RPBE it raises the work of this parting, which isn't the easiest. They span 0.22 eV, or 20% of the largest."}}, "structure": {"about": "The lowest form at the boundary, relaxed in r²SCAN, in Å, from the guest outwards. The boundary is normal to z.", "cell": [[5.363, 6.446, 0.0], [-5.363, 6.446, 0.0], [0.0, 0.0, 25.242]], "atoms": "Ru 0.00 0.00 0.00; Cu 1.79 1.50 -1.27; Cu 1.79 1.49 1.27; Cu -1.79 1.49 -1.27; Cu -1.79 1.49 1.27; Cu 0.00 -2.42 -1.13; Cu 0.00 -2.42 1.14; Cu 1.80 -0.93 1.76; Cu 1.80 -0.93 -1.76; Cu -1.80 -0.93 -1.76; Cu -1.80 -0.93 1.76; Cu 0.00 2.69 0.00; Cu 0.00 0.49 2.72; Cu 0.00 0.50 -2.72; Cu 3.57 -0.01 0.00; Cu -3.57 -0.01 0.00; Cu 0.00 2.99 -2.45; Cu 0.00 2.99 2.46; Cu 0.00 -1.93 -3.45; Cu 0.00 -1.93 3.45; Cu 1.78 -3.78 0.00; Cu -1.79 -3.78 0.00; Cu 3.58 0.50 2.72; Cu 3.58 0.50 -2.72; Cu -3.58 0.50 -2.72; Cu -3.58 0.50 2.72; Cu 1.79 4.02 -1.13; Cu 1.79 4.02 1.14; Cu -1.79 4.02 1.14; Cu -1.79 4.02 -1.13; Cu 1.78 -3.46 -2.45; Cu -1.79 -3.45 -2.45; Cu 1.78 -3.46 2.45; Cu -1.79 -3.45 2.45; Cu 1.79 1.99 -3.82; Cu 1.79 1.99 3.82; Cu -1.79 1.99 -3.82; Cu -1.79 1.99 3.82; Cu 1.79 -0.46 -4.29; Cu 1.79 -0.46 4.29; Cu -1.79 -0.46 4.29; Cu -1.79 -0.46 -4.29; Cu 0.00 -4.96 -1.27; Cu 0.00 -4.96 1.27; Cu 3.58 -1.93 -3.44; Cu 3.58 -1.93 3.44; Cu -3.58 -1.93 -3.44; Cu -3.58 -1.93 3.44; Cu 0.00 1.01 5.26; Cu 0.00 1.01 -5.26; Cu 0.00 5.51 1.73; Cu 0.00 5.51 -1.73; Cu 0.00 -4.45 -3.82; Cu 0.00 -4.45 3.82; Cu 1.79 -2.94 -4.88; Cu 1.79 -2.94 4.89; Cu -1.79 -2.94 -4.89; Cu -1.79 -2.94 4.89; Cu 0.00 3.51 -4.89; Cu 0.00 3.51 4.89; Cu 0.00 -1.45 -5.86; Cu 0.00 -1.45 5.86; Cu 3.57 1.01 5.26; Cu 3.58 1.01 -5.26; Cu -3.58 1.01 -5.26; Cu -3.58 1.01 5.26; Cu 1.79 0.02 6.77; Cu 1.79 0.02 -6.77; Cu -1.79 0.02 6.77; Cu -1.79 0.02 -6.77; Cu 3.57 -1.45 -5.86; Cu 3.57 -1.45 5.86; Cu -3.58 -1.45 -5.86; Cu -3.58 -1.45 5.86; Cu 1.79 2.51 -6.31; Cu 1.79 2.51 6.31; Cu -1.79 2.51 -6.31; Cu -1.79 2.51 6.31; Cu 0.00 5.99 -4.28; Cu 0.00 5.99 4.28; Cu 0.00 -3.93 -6.31; Cu 0.00 -3.93 6.31; Cu 0.00 1.52 7.74; Cu 0.00 1.52 -7.74; Cu 1.79 -2.43 -7.36; Cu 1.79 -2.43 7.36; Cu -1.79 -2.43 -7.36; Cu -1.79 -2.43 7.36; Cu 0.00 4.01 -7.36; Cu 0.00 4.01 7.36; Cu 0.00 -0.97 -8.34; Cu 0.00 -0.97 8.34; Cu 3.57 1.52 7.74; Cu 3.58 1.52 -7.74; Cu -3.58 1.52 7.74; Cu -3.58 1.52 -7.74; Cu 3.57 -0.97 -8.34; Cu 3.57 -0.97 8.34; Cu -3.58 -0.97 8.34; Cu -3.58 -0.97 -8.34; Cu 0.00 -6.42 -6.76; Cu 0.00 -6.42 6.76; Cu 1.78 0.50 9.18; Cu -1.79 0.50 9.18; Cu 1.78 0.50 -9.18; Cu -1.79 0.50 -9.18; Cu 0.00 -3.41 8.81; Cu 0.00 -3.41 -8.81; Cu 1.79 3.03 8.81; Cu -1.79 3.03 8.81; Cu 1.79 3.03 -8.81; Cu -1.79 3.03 -8.81; Cu 1.79 -1.92 -9.91; Cu 1.79 -1.92 9.91; Cu -1.79 -1.92 9.91; Cu -1.79 -1.92 -9.91; Cu 0.00 2.03 10.17; Cu 0.00 2.03 -10.17; Cu 0.00 4.52 -9.91; Cu 0.00 4.52 9.91; Cu 0.00 -0.49 10.88; Cu 0.00 -0.49 -10.89; Cu 0.00 -5.94 9.18; Cu 0.00 -5.94 -9.18; Cu 3.57 2.03 10.17; Cu 3.57 2.03 -10.17; Cu -3.58 2.03 10.17; Cu -3.58 2.03 -10.17; Cu 3.57 -0.49 10.88; Cu 3.57 -0.49 -10.89; Cu -3.58 -0.49 10.88; Cu -3.58 -0.49 -10.89; Cu 1.79 1.00 11.49; Cu -1.79 1.00 11.49; Cu 1.79 1.00 -11.49; Cu -1.79 1.00 -11.49; Cu 0.00 -2.92 11.35; Cu 0.00 -2.92 -11.35; Cu 1.79 3.53 11.35; Cu 1.79 3.53 -11.35; Cu -1.79 3.53 11.35; Cu -1.79 3.53 -11.35; Cu 0.00 -5.44 11.49; Cu 0.00 -5.44 -11.49; Cu 1.79 -1.42 12.62; Cu -1.79 -1.42 12.62; Cu 0.00 2.35 12.62; Cu 1.79 -4.10 12.62; Cu -1.79 -4.10 12.62; Cu 0.00 5.02 12.62"}, "run_times": ["relaxations with the learned potential PET-MAD, which propose the guest's sites, 3 runs (108 to 150 atoms): 157 to 314 s each on 16 vCPUs (AMD EPYC).", "r²SCAN relaxation, 4 runs (108 to 109 atoms): 95 to 353 s each on 8 vCPUs (AMD EPYC).", "r²SCAN single point, with a search for lower electronic states, in the DFT code, 3 runs (108 to 150 atoms): 354 to 1,244 s each on 16 vCPUs (AMD EPYC, Intel Xeon).", "r²SCAN single point, with a search for lower electronic states, in the DFT code (108 atoms): 28 s on one H200.", "PBEsol stresses of the perfect crystal, for its lattice, in the DFT code (1 atoms): 4 s on 16 vCPUs (AMD EPYC).", "PBEsol single point, with a search for lower electronic states, in the DFT code, 2 runs (108 atoms): 319 to 565 s each on 8 vCPUs (AMD EPYC).", "RPBE stresses of the perfect crystal, for its lattice, in the DFT code (1 atoms): 5 s on 16 vCPUs (AMD EPYC).", "RPBE single point, with a search for lower electronic states, in the DFT code, 2 runs (108 atoms): 466 to 758 s each on 8 vCPUs (AMD EPYC).", "r²SCAN relaxation, 11 runs (150 to 151 atoms): 175 to 2,277 s each on 16 vCPUs (AMD EPYC, Intel Xeon).", "r²SCAN single point, with a search for lower electronic states, in the DFT code, 7 runs (150 to 151 atoms): 38 to 70 s each on one H100.", "PBEsol single point, with a search for lower electronic states, in the DFT code, 3 runs (150 atoms): 26 to 38 s each on one H100.", "PBEsol single point, with a search for lower electronic states, in the DFT code, 2 runs (150 atoms): 21 to 34 s each on one H200.", "RPBE single point, with a search for lower electronic states, in the DFT code, 3 runs (150 atoms): 34 to 41 s each on one H100.", "RPBE single point, with a search for lower electronic states, in the DFT code, 2 runs (150 atoms): 21 to 28 s each on one H200.", "r²SCAN relaxation (150 atoms): 16 s on one H200.", "r²SCAN relaxation, 5 runs (150 atoms): 24 to 33 s each on one H100.", "r²SCAN single point, with a search for lower electronic states, in the DFT code, 3 runs (150 atoms): 736 to 2,020 s each on 32 vCPUs (AMD EPYC)."]}